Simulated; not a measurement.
{"series": "On MgCl₂(10-14), one Mg atom takes one N₂H₄ after another", "what_changes": "their number", "about": "These values are gathered from the members' own records, and the series may have further members that aren't given here. A pair of members is compared in the methods that have both. The methods disagree on it if two put it in opposite orders, each by more than any stated margin, and it's otherwise too close to tell if one is within that margin. Signs are counted likewise. A percentage is null where the mean size is within the margin. Agreement between methods doesn't show that they're right.", "quantities": [{"quantity": "the energy to take up the last ligand, in eV", "methods_and_checks": ["A model of a step in thermal atomic layer etching. Materials and reagents are varied systematically, so this pair needn't be a known or workable etch. Each value is the energy of its equation's right side less the left, so a large positive one is a very unfavourable step. What isn't in square brackets is a gas. Each gas is the one written molecule, though some would condense or form dimers, as those of Al and Ga do strongly. Plane-wave PAW DFT, with no zero-point terms. Learned potentials proposed the structures, r²SCAN+rVV10 converged them, and any other method is a single point on those. RPBE has no dispersion term, so can put a state that dispersion binds, as it does a large adsorbed molecule, far too high. This sort of step hasn't been checked against measurements on surfaces. With two or more ligands on the atom, one search alone can miss a far lower form. "], "members": [{"member": "1", "note": "[surface] + N₂H₄ → [Mg with 1 N₂H₄]. With 1 N₂H₄, 1 of the surface's own Cl has gone to a new site, and that state's energy includes this, on which the methods can differ much.", "r²SCAN+rVV10": -1.31, "HSE06-D3(BJ)": -1.24, "rev-vdW-DF2": -1.17, "ωB97M-V": -1.28}, {"member": "2", "note": "[Mg with 1 N₂H₄] + N₂H₄ → [Mg with 2 N₂H₄]. With 1 N₂H₄, 1 of the surface's own Cl has gone to a new site, and that state's energy includes this, on which the methods can differ much. With 2 N₂H₄, 1 of the surface's own Cl has gone to a new site, and that state's energy includes this, on which the methods can differ much.", "r²SCAN+rVV10": -1.54, "HSE06-D3(BJ)": -1.47, "rev-vdW-DF2": -1.4, "ωB97M-V": -1.53}]}, {"quantity": "the energy for the atom to leave with its ligands, in eV", "methods_and_checks": ["A model of a step in thermal atomic layer etching. Materials and reagents are varied systematically, so this pair needn't be a known or workable etch. Each value is the energy of its equation's right side less the left, so a large positive one is a very unfavourable step. What isn't in square brackets is a gas. Each gas is the one written molecule, though some would condense or form dimers, as those of Al and Ga do strongly. Plane-wave PAW DFT, with no zero-point terms. Learned potentials proposed the structures, r²SCAN+rVV10 converged them, and any other method is a single point on those. RPBE has no dispersion term, so can put a state that dispersion binds, as it does a large adsorbed molecule, far too high. This sort of step hasn't been checked against measurements on surfaces. With two or more ligands on the atom, one search alone can miss a far lower form. "], "members": [{"member": "1", "note": "[Mg with 1 N₂H₄] → [vacancy] + MgCl₂(N₂H₄). With 1 N₂H₄, 1 of the surface's own Cl has gone to a new site, and that state's energy includes this, on which the methods can differ much.", "r²SCAN+rVV10": 3.3, "HSE06-D3(BJ)": 3.37, "rev-vdW-DF2": 2.96, "RPBE": 1.44, "ωB97M-V": 3.33}, {"member": "2", "note": "[Mg with 2 N₂H₄] → [vacancy] + MgCl₂(N₂H₄)₂. With 2 N₂H₄, 1 of the surface's own Cl has gone to a new site, and that state's energy includes this, on which the methods can differ much.", "r²SCAN+rVV10": 3.45, "HSE06-D3(BJ)": 3.53, "rev-vdW-DF2": 3.11, "RPBE": 1.42, "ωB97M-V": 3.53}], "agreement": {"margin": 0.03, "all methods but RPBE": {"on_each_member's_sign": {"agree": 2, "disagree": 0}, "on_each_pair's_order": {"agree": 1, "disagree": 0}}, "all methods": {"on_each_member's_sign": {"agree": 2, "disagree": 0}, "on_each_pair's_order": {"agree": 0, "disagree": 0, "too_close_to_tell": 1}}, "HSE06-D3(BJ) against r²SCAN+rVV10": {"on_each_member's_sign": {"agree": 2, "disagree": 0}, "on_each_pair's_order": {"agree": 1, "disagree": 0}, "mean_difference": 0.075, "mean_absolute_difference_as_percent_of_the_mean_size": 2.2, "mean_absolute_difference_in_changes_between_members_as_percent_of_their_mean_size": 6.7}, "rev-vdW-DF2 against r²SCAN+rVV10": {"on_each_member's_sign": {"agree": 2, "disagree": 0}, "on_each_pair's_order": {"agree": 1, "disagree": 0}, "mean_difference": -0.34, "mean_absolute_difference_as_percent_of_the_mean_size": 10.1, "mean_absolute_difference_in_changes_between_members_as_percent_of_their_mean_size": 0.0}, "ωB97M-V against r²SCAN+rVV10": {"on_each_member's_sign": {"agree": 2, "disagree": 0}, "on_each_pair's_order": {"agree": 1, "disagree": 0}, "mean_difference": 0.055, "mean_absolute_difference_as_percent_of_the_mean_size": 1.6, "mean_absolute_difference_in_changes_between_members_as_percent_of_their_mean_size": 33.3}, "RPBE against r²SCAN+rVV10": {"on_each_member's_sign": {"agree": 2, "disagree": 0}, "on_each_pair's_order": {"agree": 0, "disagree": 0, "too_close_to_tell": 1}, "mean_difference": -1.95, "mean_absolute_difference_as_percent_of_the_mean_size": 57.6, "mean_absolute_difference_in_changes_between_members_as_percent_of_their_mean_size": 113.3}}}, {"quantity": "the energy of the whole removal from this site, in eV", "methods_and_checks": ["A model of a step in thermal atomic layer etching. Materials and reagents are varied systematically, so this pair needn't be a known or workable etch. Each value is the energy of its equation's right side less the left, so a large positive one is a very unfavourable step. What isn't in square brackets is a gas. Each gas is the one written molecule, though some would condense or form dimers, as those of Al and Ga do strongly. Plane-wave PAW DFT, with no zero-point terms. Learned potentials proposed the structures, r²SCAN+rVV10 converged them, and any other method is a single point on those. RPBE has no dispersion term, so can put a state that dispersion binds, as it does a large adsorbed molecule, far too high. This sort of step hasn't been checked against measurements on surfaces. With two or more ligands on the atom, one search alone can miss a far lower form. "], "members": [{"member": "1", "note": "[surface] + N₂H₄ → [vacancy] + MgCl₂(N₂H₄).", "r²SCAN+rVV10": 1.98, "HSE06-D3(BJ)": 2.12, "rev-vdW-DF2": 1.8, "RPBE": 0.92, "ωB97M-V": 2.05}, {"member": "2", "note": "[surface] + 2 N₂H₄ → [vacancy] + MgCl₂(N₂H₄)₂.", "r²SCAN+rVV10": 0.6, "HSE06-D3(BJ)": 0.81, "rev-vdW-DF2": 0.54, "RPBE": 0.02, "ωB97M-V": 0.72}], "agreement": {"margin": 0.03, "all methods but RPBE": {"on_each_member's_sign": {"agree": 2, "disagree": 0}, "on_each_pair's_order": {"agree": 1, "disagree": 0}}, "all methods": {"on_each_member's_sign": {"agree": 1, "disagree": 0, "too_close_to_tell": 1}, "on_each_pair's_order": {"agree": 1, "disagree": 0}}, "HSE06-D3(BJ) against r²SCAN+rVV10": {"on_each_member's_sign": {"agree": 2, "disagree": 0}, "on_each_pair's_order": {"agree": 1, "disagree": 0}, "mean_difference": 0.175, "mean_absolute_difference_as_percent_of_the_mean_size": 13.6, "mean_absolute_difference_in_changes_between_members_as_percent_of_their_mean_size": 5.1}, "rev-vdW-DF2 against r²SCAN+rVV10": {"on_each_member's_sign": {"agree": 2, "disagree": 0}, "on_each_pair's_order": {"agree": 1, "disagree": 0}, "mean_difference": -0.12, "mean_absolute_difference_as_percent_of_the_mean_size": 9.3, "mean_absolute_difference_in_changes_between_members_as_percent_of_their_mean_size": 8.7}, "ωB97M-V against r²SCAN+rVV10": {"on_each_member's_sign": {"agree": 2, "disagree": 0}, "on_each_pair's_order": {"agree": 1, "disagree": 0}, "mean_difference": 0.095, "mean_absolute_difference_as_percent_of_the_mean_size": 7.4, "mean_absolute_difference_in_changes_between_members_as_percent_of_their_mean_size": 3.6}, "RPBE against r²SCAN+rVV10": {"on_each_member's_sign": {"agree": 1, "disagree": 0, "too_close_to_tell": 1}, "on_each_pair's_order": {"agree": 1, "disagree": 0}, "mean_difference": -0.82, "mean_absolute_difference_as_percent_of_the_mean_size": 63.6, "mean_absolute_difference_in_changes_between_members_as_percent_of_their_mean_size": 34.8}}}, {"quantity": "the energy of the whole removal from the bulk crystal, in eV", "methods_and_checks": ["A model of a step in thermal atomic layer etching. Materials and reagents are varied systematically, so this pair needn't be a known or workable etch. Each value is the energy of its equation's right side less the left, so a large positive one is a very unfavourable step. What isn't in square brackets is a gas. Each gas is the one written molecule, though some would condense or form dimers, as those of Al and Ga do strongly. Plane-wave PAW DFT, with no zero-point terms. Learned potentials proposed the structures, r²SCAN+rVV10 converged them, and any other method is a single point on those. RPBE has no dispersion term, so can put a state that dispersion binds, as it does a large adsorbed molecule, far too high. This sort of step hasn't been checked against measurements on surfaces. With two or more ligands on the atom, one search alone can miss a far lower form. "], "members": [{"member": "1", "note": "[Mg's share of the crystal] + N₂H₄ → MgCl₂(N₂H₄).", "r²SCAN+rVV10": 1.31, "HSE06-D3(BJ)": 1.43, "rev-vdW-DF2": 1.14, "RPBE": 0.46, "ωB97M-V": 1.36}, {"member": "2", "note": "[Mg's share of the crystal] + 2 N₂H₄ → MgCl₂(N₂H₄)₂.", "r²SCAN+rVV10": -0.08, "HSE06-D3(BJ)": 0.12, "rev-vdW-DF2": -0.11, "RPBE": -0.43, "ωB97M-V": 0.03}], "agreement": {"margin": 0.03, "all methods but RPBE": {"on_each_member's_sign": {"agree": 1, "disagree": 1}, "on_each_pair's_order": {"agree": 1, "disagree": 0}}, "all methods": {"on_each_member's_sign": {"agree": 1, "disagree": 1}, "on_each_pair's_order": {"agree": 1, "disagree": 0}}, "HSE06-D3(BJ) against r²SCAN+rVV10": {"on_each_member's_sign": {"agree": 1, "disagree": 1}, "on_each_pair's_order": {"agree": 1, "disagree": 0}, "mean_difference": 0.16, "mean_absolute_difference_as_percent_of_the_mean_size": 23.0, "mean_absolute_difference_in_changes_between_members_as_percent_of_their_mean_size": 5.8}, "rev-vdW-DF2 against r²SCAN+rVV10": {"on_each_member's_sign": {"agree": 2, "disagree": 0}, "on_each_pair's_order": {"agree": 1, "disagree": 0}, "mean_difference": -0.1, "mean_absolute_difference_as_percent_of_the_mean_size": 14.4, "mean_absolute_difference_in_changes_between_members_as_percent_of_their_mean_size": 10.1}, "ωB97M-V against r²SCAN+rVV10": {"on_each_member's_sign": {"agree": 1, "disagree": 0, "too_close_to_tell": 1}, "on_each_pair's_order": {"agree": 1, "disagree": 0}, "mean_difference": 0.08, "mean_absolute_difference_as_percent_of_the_mean_size": 11.5, "mean_absolute_difference_in_changes_between_members_as_percent_of_their_mean_size": 4.3}, "RPBE against r²SCAN+rVV10": {"on_each_member's_sign": {"agree": 2, "disagree": 0}, "on_each_pair's_order": {"agree": 1, "disagree": 0}, "mean_difference": -0.6, "mean_absolute_difference_as_percent_of_the_mean_size": 86.3, "mean_absolute_difference_in_changes_between_members_as_percent_of_their_mean_size": 36.0}}}]}